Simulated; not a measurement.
{"material": "P-3m1 La₂O₃(0001) on F-43m GaP(111)B", "family": "junctions of semiconductors and insulators", "design": {"substrate": "GaP", "film": "La2O3", "fit": 1}, "method": "One abrupt interface between two stoichiometric slabs in vacuum, at 0 K, with the film strained to the substrate. Indices are on the axes of each space group's standard setting. Each crystal was relaxed beforehand in r²SCAN+rVV10 in VASP. The learned potential PET-MAD ranked its faces and endings, and with D3 chose the arrangement, and but for magnetic metals and some other magnets set the film's thinning and inner displacements and each slab's far face, which DFT holds as they are. r²SCAN+rVV10 in our DFT code (PAW, 480 eV, dipole correction) relaxed up to 6 Å on each side of the interface, and the same atoms of each slab alone, for up to three pairs of endings. The values are those of the pair with the highest work of separation less the cost of its two cuts, which is the potential's less what the bare slabs gain in DFT. Band edges are those of the unstrained bulk crystals in HSE06, plus any spin–orbit shift from r²SCAN in VASP, lined up by the atoms' potentials in each slab's middle, and followed to the interface along any field there.", "check_against_measurements": {"summary": "The valence offsets were compared with published measurements on 103 pairs, whatever face was measured, and the conduction offsets on 40, many of them derived from measured gaps. They were 0.91 and 0.93 eV off (root mean square). Half of the valence offsets were within 0.38 eV, but 19 missed by over 1 eV, and the worst by 3.9 eV. Sorted afterwards, those with a face that is said to be made neutral by a partly filled plane, or with a warning of a field, did no better than predicting no change, and those with a gap of over 6 eV were about 1.2 eV off. The work and the dipole are unchecked. About a fifth of the library was added after this comparison: most of its magnets, ordered alloys and semimetals, every crystal of over 24 atoms, and those with Pr, Nd or a noble gas.", "properties": {"valence offset": {"bar": "missed, with a mean error in a change of 0.92 eV, against a bar of 0.35 and 1.76 for predicting no change", "least_change_taken_as_resolved": "0.95 eV"}, "conduction offset": {"bar": "missed, with a mean error in a change of 0.70 eV, against a bar of 0.35 and 1.42 for predicting no change", "least_change_taken_as_resolved": "0.95 eV"}}}, "known_limit": "Our DFT code often warns that a k-mesh, which is shifted off Γ, lacks the crystal's symmetry. For 107 bulk crystals with that warning, the HSE06 gaps were within 0.1 eV of VASP's. Its effect on the slabs is untested.", "warnings": ["Nothing tests how far the two crystals would react in time, or whether this interface could be grown. Other faces, endings or oxygen contents can give very different values."], "caution": "Some of these results are doubtful; see the notes after them.", "substrate": {"formula": "GaP", "space_group": "F-43m", "lattice_lengths_A": [5.434, 5.434, 5.434], "face": "(111)B", "cells_in_the_ending": 4, "outer_planes_before_relaxing": "Ga, P₄ at 2.4 Å", "on_the_relaxed_bare_face": "each element's outermost atom lies at a depth of 0.0 Å for Ga and 0.9 Å for P", "hse06_gap_eV": 2.21, "r2scan_rvv10_gap_without_spin_orbit_coupling_eV": 1.79, "spin_orbit_coupling_included": true, "bare_ionisation_energy_eV": 5.19, "bare_electron_affinity_eV": 2.97}, "film": {"formula": "La2O3", "space_group": "P-3m1", "lattice_lengths_A": [3.924, 3.924, 6.077], "face": "(0001)", "cells_in_the_ending": 1, "outer_planes_before_relaxing": "O, La at 0.7 Å, O at 2.1 Å", "on_the_relaxed_bare_face": "each element's outermost atom lies at a depth of 0.0 Å for O and 0.7 Å for La", "note": "The lattice lengths are the unstrained crystal's, and the bare levels the strained film's.", "hse06_gap_eV": 5.27, "r2scan_rvv10_gap_without_spin_orbit_coupling_eV": 4.18, "spin_orbit_coupling_included": true, "bare_ionisation_energy_eV": 6.6, "bare_electron_affinity_eV": 1.33}, "fit": "4 cells of La₂O₃(0001) on 4 of GaP(111)B, with [1-210] along [10-1], in 51.2 Å² and 124 atoms; the film is strained by −2.1% and −2.1% in the plane and +2.7% along its normal", "values": {"valence_offset_eV": -2.39, "conduction_offset_eV": 0.67, "work_of_separation_J_per_m2": 0.95, "shortest_distance_across_A": 1.83, "interface_dipole_eV": -0.98, "alignment": "straddling (type I), with the lower conduction edge in GaP and the higher valence edge in GaP"}, "standard_errors": {}, "definitions": {"valence_offset_eV": "The film's valence edge less the substrate's.", "conduction_offset_eV": "The film's conduction edge less the substrate's.", "work_of_separation_J_per_m2": "The energy to part the interface into two relaxed slabs, with the film still strained.", "shortest_distance_across_A": "The shortest distance between an atom of the substrate and one of the film.", "interface_dipole_eV": "How far joining raises the film's levels against the substrate's, from where a common vacuum level puts them."}, "search": ["the learned potential PET-MAD, with D3's dispersion, relaxed 32 placings of 2 pairs of endings, and has a work of separation of 1.08 J/m² for this one", "GaP(111)B is made neutral by a partly filled outer plane, and ends, before relaxing and in 4 cells of its face, in Ga, P₄ at 2.4 Å", "La₂O₃ ends, before relaxing and in one cell of its face, in O, La at 0.7 Å, O at 2.1 Å"], "other_endings": ["in the same DFT with GaP ending in P₃, Ga₄ at 0.8 Å, which ranks 0.67 J/m² behind: valence offset −0.17 eV, conduction offset +2.89 eV, dipole −0.07 eV and work of separation 0.41 J/m², with a bare ionisation energy of 6.50 eV for GaP and La–P nearest across (its joined cell's furthest atom, of Ga, moved 0.47 Å; less sure, for states deep in a bare slab's gap)"], "bonding": "shortest distance across 1.83 Å (O–Ga, the film's atom first); contacts within 1.17 times their covalent radii and 0.7 Å of both atoms' shortest: O–Ga 2.0 per nm² at 1.83 Å, La–P 2.0 per nm² at 3.27 Å", "structure": {"cell_A": [[7.685, 0.0, 0.0], [-3.843, 6.656, 0.0], [0.0, 0.0, 56.0]], "symbols": "Ga Ga Ga P P P P Ga Ga Ga Ga P P P P Ga Ga Ga Ga P P P P Ga Ga Ga Ga P P P P Ga Ga Ga Ga P P P P Ga Ga Ga Ga P P P P Ga Ga Ga Ga P P P P Ga Ga Ga Ga P P P P Ga O La O La O O La O La O O La O La O O La O La O O La O La O O La O La O O La O La O O La O La O O La O La O O La O La O O La O La O O La O La O", "substrate_atoms": 64, "positions_from_the_learned_potential_A": [[0.14, 4.36, 7.0], [1.92, 1.27, 7.0], [3.71, 4.36, 7.0], [4.05, 2.1, 7.1], [1.92, 5.79, 7.1], [-0.21, 2.1, 7.1], [-1.92, 5.55, 7.17], [1.92, 5.56, 9.49], [3.85, 2.22, 9.49], [-1.92, 5.55, 9.58], [-0.01, 2.22, 9.49], [5.77, 3.32, 10.32], [7.68, 0.01, 10.32], [1.92, 3.33, 10.31], [3.85, 0.01, 10.32], [-0.0, 0.0, 12.66], [-1.92, 3.33, 12.66], [3.84, 0.0, 12.66], [1.92, 3.33, 12.66], [0.0, 4.44, 13.44], [1.92, 1.11, 13.44], [3.84, 4.44, 13.44], [5.76, 1.11, 13.44], [1.92, 1.11, 15.8], [-0.0, 4.44, 15.8], [5.76, 1.11, 15.8], [3.84, 4.44, 15.8], [1.92, 5.55, 16.58], [3.84, 2.22, 16.58], [-1.92, 5.55, 16.58], [0.0, 2.22, 16.58], [3.84, 2.22, 18.94], [1.92, 5.55, 18.94], [-0.0, 2.22, 18.94], [-1.92, 5.55, 18.94], [-0.0, 0.0, 19.72], [-1.92, 3.33, 19.72], [3.84, 0.0, 19.72], [1.92, 3.33, 19.72], [-1.92, 3.33, 22.07], [-0.0, 0.0, 22.07], [1.92, 3.33, 22.07], [3.84, 0.0, 22.07], [1.92, 1.11, 22.86], [-0.0, 4.44, 22.86], [5.76, 1.11, 22.86], [3.84, 4.44, 22.86], [0.0, 4.43, 25.21], [1.94, 1.12, 25.22], [3.84, 4.41, 25.21], [5.74, 1.12, 25.21], [3.84, 2.21, 26.15], [1.93, 5.55, 25.93], [0.0, 2.2, 25.93], [-1.93, 5.55, 25.94], [2.03, 5.6, 28.25], [3.84, 2.21, 28.63], [-2.03, 5.6, 28.26], [-0.0, 2.09, 28.26], [-1.83, 3.38, 29.17], [3.84, 6.65, 29.27], [1.83, 3.38, 29.16], [0.0, 6.53, 29.17], [0.0, 4.42, 30.21], [-3.84, 6.64, 49.0], [3.85, 4.42, 48.32], [1.92, 5.54, 46.76], [3.85, 6.64, 45.22], [3.85, 4.43, 44.52], [3.85, 6.64, 42.75], [3.85, 4.43, 42.06], [1.93, 5.54, 40.52], [3.85, 6.64, 38.98], [3.85, 4.43, 38.29], [-3.83, 6.64, 36.53], [3.85, 4.44, 35.81], [1.87, 5.52, 34.29], [3.84, 6.65, 32.51], [3.84, 4.39, 32.14], [1.93, 3.31, 49.0], [1.93, 1.09, 48.32], [0.0, 2.21, 46.76], [1.93, 3.31, 45.22], [1.93, 1.1, 44.52], [1.93, 3.32, 42.75], [1.93, 1.1, 42.06], [0.01, 2.21, 40.52], [1.93, 3.32, 38.98], [1.93, 1.1, 38.29], [1.95, 3.31, 36.51], [1.92, 1.09, 35.82], [-0.0, 2.27, 34.28], [1.98, 3.28, 32.8], [1.95, 1.12, 32.14], [0.01, 6.64, 49.0], [0.01, 4.42, 48.32], [-1.92, 5.54, 46.76], [0.01, 6.64, 45.22], [0.01, 4.43, 44.52], [0.01, 6.64, 42.75], [0.01, 4.43, 42.06], [-1.91, 5.54, 40.52], [0.01, 6.64, 38.98], [0.01, 4.43, 38.29], [3.85, 0.01, 36.52], [0.0, 4.43, 35.82], [-1.85, 5.5, 34.3], [3.85, 0.06, 32.79], [0.01, 4.43, 32.04], [-1.91, 3.31, 49.0], [5.77, 1.09, 48.32], [3.85, 2.21, 46.76], [5.77, 3.31, 45.22], [5.77, 1.1, 44.52], [5.77, 3.32, 42.75], [5.77, 1.1, 42.06], [3.85, 2.21, 40.52], [5.77, 3.32, 38.98], [5.77, 1.1, 38.29], [5.75, 3.31, 36.52], [5.78, 1.09, 35.81], [3.85, 2.21, 34.26], [5.71, 3.29, 32.79], [5.73, 1.12, 32.12]], "relaxed_positions_A": [[0.14, 4.36, 7.0], [1.92, 1.27, 7.0], [3.71, 4.36, 7.0], [4.05, 2.1, 7.1], [1.92, 5.79, 7.1], [-0.21, 2.1, 7.1], [-1.92, 5.55, 7.17], [1.92, 5.56, 9.49], [3.85, 2.22, 9.49], [-1.92, 5.55, 9.58], [-0.01, 2.22, 9.49], [5.77, 3.32, 10.32], [7.68, 0.01, 10.32], [1.92, 3.33, 10.31], [3.85, 0.01, 10.32], [0.0, 0.0, 12.66], [-1.92, 3.33, 12.66], [3.84, 0.0, 12.66], [1.92, 3.33, 12.66], [0.0, 4.44, 13.44], [1.92, 1.11, 13.44], [3.84, 4.44, 13.44], [5.76, 1.11, 13.44], [1.92, 1.11, 15.8], [0.0, 4.44, 15.8], [5.76, 1.11, 15.8], [3.84, 4.44, 15.8], [1.92, 5.55, 16.58], [3.84, 2.22, 16.58], [-1.92, 5.55, 16.58], [0.0, 2.22, 16.58], [3.84, 2.22, 18.94], [1.92, 5.55, 18.94], [0.0, 2.22, 18.94], [-1.92, 5.55, 18.94], [0.0, 0.0, 19.72], [-1.92, 3.33, 19.72], [3.84, 0.0, 19.72], [1.92, 3.33, 19.72], [-1.92, 3.33, 22.07], [0.0, 0.0, 22.07], [1.92, 3.33, 22.07], [3.84, 0.0, 22.07], [1.92, 1.11, 22.86], [0.0, 4.44, 22.86], [5.76, 1.11, 22.86], [3.84, 4.44, 22.86], [0.0, 4.43, 25.2], [1.95, 1.12, 25.21], [3.84, 4.41, 25.21], [5.74, 1.12, 25.21], [3.84, 2.21, 26.16], [1.93, 5.55, 25.93], [0.0, 2.2, 25.93], [-1.93, 5.55, 25.93], [2.03, 5.6, 28.25], [3.84, 2.21, 28.64], [-2.02, 5.6, 28.25], [0.0, 2.09, 28.24], [-1.82, 3.38, 29.15], [3.84, 6.65, 29.29], [1.82, 3.38, 29.15], [0.0, 6.53, 29.15], [0.0, 4.43, 30.24], [-3.84, 6.65, 49.03], [3.85, 4.43, 48.35], [1.92, 5.54, 46.79], [3.85, 6.64, 45.25], [3.85, 4.43, 44.55], [3.85, 6.65, 42.78], [3.85, 4.43, 42.09], [1.93, 5.54, 40.55], [3.85, 6.65, 39.01], [3.85, 4.43, 38.32], [-3.84, 6.65, 36.54], [3.85, 4.44, 35.83], [1.88, 5.51, 34.31], [3.84, 6.65, 32.56], [3.85, 4.39, 32.18], [1.93, 3.32, 49.03], [1.93, 1.1, 48.35], [0.0, 2.22, 46.79], [1.93, 3.32, 45.25], [1.93, 1.1, 44.55], [1.93, 3.32, 42.78], [1.93, 1.1, 42.09], [0.0, 2.21, 40.55], [1.93, 3.32, 39.01], [1.93, 1.1, 38.32], [1.94, 3.31, 36.52], [1.91, 1.09, 35.83], [0.0, 2.27, 34.31], [1.98, 3.29, 32.83], [1.96, 1.12, 32.18], [0.01, 6.65, 49.03], [0.01, 4.43, 48.35], [-1.92, 5.54, 46.79], [0.01, 6.64, 45.25], [0.0, 4.43, 44.55], [0.0, 6.65, 42.78], [0.01, 4.43, 42.09], [-1.92, 5.54, 40.55], [0.0, 6.65, 39.01], [0.0, 4.43, 38.32], [3.85, 0.01, 36.52], [0.0, 4.43, 35.84], [-1.87, 5.51, 34.31], [3.85, 0.05, 32.83], [0.0, 4.43, 32.07], [-1.92, 3.32, 49.03], [5.77, 1.1, 48.35], [3.84, 2.22, 46.79], [5.77, 3.32, 45.25], [5.77, 1.1, 44.55], [5.77, 3.32, 42.78], [5.77, 1.1, 42.09], [3.85, 2.21, 40.55], [5.77, 3.32, 39.01], [5.77, 1.1, 38.32], [5.75, 3.31, 36.52], [5.78, 1.09, 35.83], [3.85, 2.21, 34.28], [5.72, 3.29, 32.83], [5.74, 1.12, 32.18]], "largest_force_eV_per_A": 0.067}, "notes_on_the_results": {"warnings": ["Alone, the slab of GaP has states deep in its gap, as a face that isn't fully reconstructed does. Its bare levels, the dipole and the work may therefore be far from a real surface's, and so may the line-up where the crystals hardly bond.", "The joined cell has rearranged, moving an atom of Ga in GaP by 2.5 Å, and another search could end elsewhere.", "Alone, the slab of GaP has rearranged, moving an atom of Ga by 2.5 Å. Its bare levels are that slab's, and the work is measured against it."]}, "run_times": ["structure search with the learned potential PET-MAD and D3 (124 atoms): 476 s on 16 vCPUs (AMD EPYC).", "r²SCAN+rVV10 potentials and edges of a bulk crystal in our DFT code, 2 runs (2 to 5 atoms): 3 to 6 s each on 16 vCPUs (AMD EPYC).", "HSE06 band edges of a bulk crystal in our DFT code, 2 runs (2 to 5 atoms): 7 to 8 s each on 16 vCPUs (AMD EPYC, Intel Xeon).", "r²SCAN+rVV10 relaxation of a slab in our DFT code, 5 runs (60 to 124 atoms): 69 to 988 s each on 16 vCPUs (AMD EPYC).", "r²SCAN+rVV10 single point of a slab in our DFT code, 5 runs (60 to 124 atoms): 37 to 360 s each on 16 vCPUs (AMD EPYC, Intel Xeon)."]}